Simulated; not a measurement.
{"formula": "CaY2RhO6", "space_group": "P2_1/c", "property": "phonon spectrum", "method": {"name": "harmonic phonons by finite displacements in r²SCAN", "program": "Our DFT code for the forces and phonopy 4.13 for the interpolation, with our own scripts for the force constants and sums", "known_error": "In our tests of r²SCAN, 11 of 136 crystals with a measured structure had an imaginary mode, and in 7 crystals whose lowest mode was at 20i to 73i cm⁻¹, VASP's lay within 9 cm⁻¹ of it."}, "notes": ["The force constants are from frozen waves at 8 distinct wavevectors, on a superlattice that is at least 10 Å across. The softest waves were calculated again with more k-points.", "The electrons are smeared by 0.15 eV, which weakens any anomaly that comes from the Fermi surface.", "The zone's boundary is listed only where a wave doubles the cell.", "The k-points can move a metal's low modes far: in our tests a denser mesh raised one by half in one metal, and made a large imaginary one real in another.", "The spectrum is that of this magnetic state, and weak moments that the real metal lacks could hide an instability.", "The dispersion's lines are in the reciprocal axes of the conventional cell, and run from Γ up to the wave that doubles the primitive cell. A point with * is interpolated, which is least sure for the lowest branches, and can make a real mode imaginary.", "A negative frequency is an imaginary one.", "Wavevectors q are in the reciprocal axes of the conventional cell.", "The remaining notes are on the crystal's structure and ground state.", "r²SCAN can choose the wrong magnetic order, or give one to a crystal that really has none."], "caution": "Some of these results are doubtful; see the notes after them.", "values": {"has_imaginary_modes": true, "most_imaginary_frequency_cm-1": -41, "most_imaginary_at": "q = (1/2, 0, 0)", "highest_frequency_cm-1": 662, "optical_frequencies_at_gamma_cm-1": [69, 89, 89, 101, 124, 132, 148, 149, 153, 154, 165, 170, 188, 195, 209, 226, 228, 236, 246, 251, 260, 281, 291, 294, 297, 301, 307, 308, 320, 331, 334, 361, 389, 390, 391, 408, 412, 421, 436, 439, 440, 447, 457, 498, 506, 507, 512, 515, 527, 533, 551, 558, 576, 582, 588, 618, 653], "frequencies_at_zone_boundary_cm-1": {"q = (1/2, 0, 0)": [-41, 60, 81, 90, 102, 103, 112, 130, 132, 135, 141, 141, 158, 172, 181, 184, 198, 205, 215, 226, 227, 228, 239, 252, 262, 271, 285, 301, 309, 320, 327, 333, 341, 348, 355, 370, 381, 398, 400, 407, 417, 435, 444, 447, 449, 477, 478, 505, 522, 525, 532, 536, 541, 552, 564, 565, 591, 592, 648, 662], "q = (1/2, 0, 1/2)": [40, 40, 76, 76, 107, 107, 113, 113, 126, 126, 143, 143, 174, 174, 184, 184, 194, 194, 210, 210, 234, 234, 258, 258, 279, 279, 299, 299, 304, 304, 319, 319, 346, 346, 361, 361, 388, 388, 406, 406, 426, 426, 442, 442, 462, 462, 490, 490, 519, 519, 533, 533, 556, 556, 564, 564, 589, 589, 653, 653], "q = (0, 1/2, 1/2)": [51, 51, 78, 78, 115, 115, 120, 120, 127, 127, 150, 150, 176, 176, 188, 188, 212, 212, 217, 217, 230, 230, 240, 240, 274, 274, 287, 287, 303, 303, 324, 324, 345, 345, 360, 360, 387, 387, 415, 415, 433, 433, 439, 439, 480, 480, 485, 485, 505, 505, 521, 521, 561, 561, 561, 561, 600, 600, 651, 651], "q = (0, 0, 1/2)": [58, 58, 68, 68, 80, 80, 119, 119, 131, 131, 154, 154, 173, 173, 181, 181, 201, 201, 220, 220, 232, 232, 242, 242, 280, 280, 300, 300, 314, 314, 327, 327, 329, 329, 366, 366, 391, 391, 410, 410, 440, 440, 441, 441, 458, 458, 507, 507, 513, 513, 521, 521, 530, 530, 568, 568, 582, 582, 644, 644], "q = (1/2, 1/2, 1/2)": [58, 58, 80, 80, 105, 105, 126, 126, 132, 132, 151, 151, 172, 172, 176, 176, 185, 185, 195, 195, 227, 227, 239, 239, 279, 279, 294, 294, 307, 307, 341, 341, 360, 360, 376, 376, 378, 378, 413, 413, 417, 417, 442, 442, 472, 472, 479, 479, 508, 508, 539, 539, 552, 552, 575, 575, 606, 606, 622, 622], "q = (0, 1/2, 0)": [63, 63, 86, 86, 104, 104, 122, 122, 140, 140, 146, 146, 161, 161, 194, 194, 204, 204, 208, 208, 227, 227, 255, 255, 279, 279, 288, 288, 299, 299, 320, 320, 348, 348, 359, 359, 390, 390, 410, 410, 431, 431, 440, 440, 474, 474, 489, 489, 513, 513, 522, 522, 550, 550, 569, 569, 595, 595, 648, 648], "q = (1/2, 1/2, 0)": [70, 70, 92, 92, 100, 100, 121, 121, 135, 135, 152, 152, 158, 158, 173, 173, 188, 188, 192, 192, 224, 224, 249, 249, 272, 272, 296, 296, 310, 310, 350, 350, 354, 354, 368, 368, 391, 391, 399, 399, 419, 419, 446, 446, 460, 460, 490, 490, 512, 512, 532, 532, 563, 563, 574, 574, 601, 601, 625, 625]}, "dispersion_cm-1": {"(ζ, 0, 0)": {"ζ = 0": [0, 0, 0, 69, 89, 89, 101, 124, 132, 148, 149, 153, 154, 165, 170, 188, 195, 209, 226, 228, 236, 246, 251, 260, 281, 291, 294, 297, 301, 307, 308, 320, 331, 334, 361, 389, 391, 391, 408, 412, 421, 436, 439, 440, 447, 457, 498, 506, 507, 512, 515, 527, 533, 551, 558, 576, 582, 588, 618, 653], "ζ = 1/4*": [59, 60, 65, 72, 90, 107, 117, 122, 132, 134, 148, 153, 158, 167, 170, 179, 190, 200, 214, 219, 226, 242, 250, 253, 282, 288, 294, 296, 312, 316, 324, 326, 329, 345, 351, 376, 385, 390, 403, 409, 431, 435, 440, 445, 454, 457, 493, 494, 509, 521, 528, 539, 544, 548, 558, 573, 586, 592, 637, 654], "ζ = 1/2": [-41, 60, 81, 90, 102, 103, 112, 130, 132, 135, 141, 141, 158, 172, 181, 184, 198, 205, 215, 226, 227, 228, 239, 252, 262, 271, 285, 301, 309, 320, 327, 333, 341, 348, 355, 370, 381, 398, 400, 407, 417, 435, 444, 447, 449, 477, 478, 505, 522, 525, 532, 536, 541, 552, 564, 565, 591, 592, 648, 662]}, "(0, ζ, 0)": {"ζ = 0": [0, 0, 0, 69, 89, 89, 101, 124, 132, 148, 149, 153, 154, 165, 170, 188, 195, 209, 226, 228, 236, 246, 251, 260, 281, 291, 294, 297, 301, 307, 308, 320, 331, 334, 361, 389, 391, 391, 408, 412, 421, 436, 439, 440, 447, 457, 498, 506, 507, 512, 515, 527, 533, 551, 558, 576, 582, 588, 618, 653], "ζ = 1/4*": [45, 52, 71, 80, 85, 101, 110, 120, 140, 142, 150, 152, 155, 163, 185, 191, 192, 200, 210, 221, 227, 251, 251, 266, 267, 286, 291, 298, 298, 308, 317, 323, 336, 338, 360, 371, 392, 392, 409, 411, 429, 433, 439, 445, 454, 462, 495, 500, 508, 509, 518, 527, 541, 551, 562, 564, 590, 602, 633, 650], "ζ = 1/2": [63, 63, 86, 86, 104, 104, 122, 122, 140, 140, 146, 146, 161, 161, 194, 194, 204, 204, 208, 208, 227, 227, 255, 255, 279, 279, 288, 288, 299, 299, 320, 320, 348, 348, 359, 359, 390, 390, 410, 410, 431, 431, 440, 440, 474, 474, 489, 489, 513, 513, 522, 522, 550, 550, 569, 569, 595, 595, 648, 648]}, "(0, 0, ζ)": {"ζ = 0": [0, 0, 0, 69, 89, 89, 101, 124, 132, 148, 149, 153, 154, 165, 170, 188, 195, 209, 226, 228, 236, 246, 251, 260, 281, 291, 294, 297, 301, 307, 308, 320, 331, 334, 361, 389, 391, 391, 408, 412, 421, 436, 439, 440, 447, 457, 498, 506, 507, 512, 515, 527, 533, 551, 558, 576, 582, 588, 618, 653], "ζ = 1/4*": [29, 37, 57, 71, 79, 89, 109, 124, 132, 139, 146, 160, 161, 173, 174, 190, 190, 206, 217, 228, 237, 238, 245, 253, 281, 285, 295, 300, 305, 309, 323, 323, 330, 331, 360, 379, 388, 399, 404, 411, 432, 437, 440, 441, 449, 460, 504, 507, 509, 512, 517, 523, 532, 546, 557, 575, 582, 584, 630, 651], "ζ = 1/2": [58, 58, 68, 68, 80, 80, 119, 119, 131, 131, 154, 154, 173, 173, 181, 181, 201, 201, 220, 220, 232, 232, 242, 242, 280, 280, 300, 300, 314, 314, 327, 327, 329, 329, 366, 366, 391, 391, 410, 410, 440, 440, 441, 441, 458, 458, 507, 507, 513, 513, 521, 521, 530, 530, 568, 568, 582, 582, 644, 644]}}, "density_of_states": {"bin_width_cm-1": 40, "percent_of_modes": [0, 4, 7, 9, 9, 7, 6, 8, 7, 6, 7, 7, 6, 7, 6, 2, 2], "percent_imaginary": 0.1}, "mean_frequency_cm-1": null, "zero_point_energy_meV_per_atom": null, "vibrational_entropy_J_per_K_mol_atoms": null, "isochoric_heat_capacity_J_per_K_mol_atoms": null}, "structure": {"cell": {"a": 5.428, "b": 5.831, "c": 9.625, "beta": 124.66}, "sites": [["Y", "4e", 0.2217, 0.0675, 0.7454], ["Ca", "2a", 0, 0, 0], ["Rh", "2d", 0.5, 0, 0.5], ["O", "4e", 0.1445, 0.1768, 0.4404], ["O", "4e", 0.243, 0.7086, 0.4158], ["O", "4e", 0.4122, 0.0709, 0.2719]], "relaxed_in": "r²SCAN", "starting_structure": "a guess, made by putting other elements into a known structure and scaling its cell"}, "ground_state": {"method": "r²SCAN", "program": "our DFT code", "energy_above_hull_meV_per_atom": 82, "magnetic_order": "ferromagnetic", "kind_of_order_is_decided_in_this_method": false}, "notes_on_the_results": {"notes": ["There are imaginary modes at 1 of the 8 wavevectors that were calculated. The lowest calculated mode is 41i cm⁻¹ at q = (1/2, 0, 0). It has 45% of its kinetic energy on O, 36% on Y and 19% on Ca. So in r²SCAN the crystal would distort at 0 K, but that functional can invent such a mode in a magnetic metal. In our test it gave a stable ferromagnet (hcp Co) a mode of about 250i cm⁻¹ in two codes, where PBEsol has a real one at 266 cm⁻¹.", "The sums over the modes don't count as values, since they need every mode to be real. With every imaginary mode taken as a real one of the same size, the sums over the zone give a mean frequency of 327 cm⁻¹, a zero-point energy of 60.8 meV per atom, and at 298 K an entropy of 20.8 and a heat capacity of 19.8 J/(K·mol of atoms). The lowest gap in the spectrum runs from 609 to 618 cm⁻¹.", "It's calculated as a metal, without LO–TO splitting, so if the real crystal has a gap, the top of each band of modes may be too low.", "The forces are those of its calculated ferromagnetic order at 0 K.", "The remaining notes are on the crystal's structure and ground state.", "The crystal's relaxation moved far from the starting structure.", "The magnetic order is undecided, since the lowest states are too close to rank with confidence.", "The gap depends on the order: in r²SCAN and on the same k-points, another state, with opposed spins and no net moment, has a gap of 0.28 eV.", "Without a U, the gap in r²SCAN of a compound with moments on an open d shell can be several times too narrow.", "The ground state leaves out spin–orbit coupling, which is strong on Rh, and can change or remove the moments, and with them the order and any gap."]}, "run_times": {"this_property": ["Our DFT code, r²SCAN single point, 176 runs (spin-polarised): from 32 s (20 atoms, 192 k-points) to 7.0 min (40 atoms, 240 k-points) on 16 vCPUs, summing to 7.1 h.", "phonopy, phonon spectrum and thermal properties from given force constants (20 atoms): 2 s on 4 vCPUs (AMD EPYC).", "phonopy, phonon density of states from given force constants (20 atoms): 1 s on 4 vCPUs (AMD EPYC).", "phonopy, phonon dispersion from given force constants (20 atoms): 2 s on 4 vCPUs (AMD EPYC).", "Together these used 114 vCPU-hours."]}}